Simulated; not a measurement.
{"formula": "Fr2KGdAt6", "space_group": "Fm-3m", "property": "magnetic ordering temperature, exchange couplings and magnons", "method": {"name": "r²SCAN+rVV10 fit to collinear orders' energies, with a classical Monte Carlo", "program": "The DFT code and UppASD 6.0.2", "known_error": "Our tests had too few crystals with such spins to give its error."}, "notes": ["These values belong to the calculated collinear order, which may well not be the real one, and another order would have others.", "The couplings are from the energies of collinear orders, with the relaxed crystal held. 8 runs were made, in cells of up to 40 atoms. The k-meshes have 6 to 16 points.", "The Curie–Weiss temperature is much rougher than an ordering temperature, and can have the wrong sign where couplings compete.", "With the same couplings, quantum spins S would have mean-field and Curie–Weiss temperatures (S + 1)/S times as large as these classical ones.", "The model leaves out the spins' dipolar energy, which matters where they order at a few kelvin.", "The values leave out spin–orbit coupling.", "The remaining notes are on the crystal's structure and ground state.", "Nearly all the compounds of At and Fr from which the hull is built are copies of like elements' compounds, so a missing competing phase is likelier than usual.", "Spin–orbit coupling, left out unless a result names it, is strong in At. In our r²SCAN tests it raised four astatides' formation energies by 0.2 eV per At atom, lowered KAtF₄'s by as much, and narrowed the astatides' gaps by up to 0.9 eV.", "The gap in r²SCAN+rVV10 is typically 20 to 30% too narrow, by our tests.", "With spin–orbit coupling a gap in r²SCAN+rVV10 is usually too narrow, so it needn't be nearer the real one than the gap without.", "r²SCAN+rVV10 can choose the wrong magnetic order, or give one to a crystal that really has none."], "caution": "Some of these results are doubtful; see the notes after them.", "structure": {"cell": {"a": 12.882}, "sites": [["Fr", "8c", 0.25, 0.25, 0.25], ["K", "4a", 0, 0, 0], ["Gd", "4b", 0.5, 0.5, 0.5], ["At", "24e", 0.259, 0, 0]], "relaxed_in": "r²SCAN+rVV10", "starting_structure": "a guess, made by putting other elements into another crystal's structure, with its cell estimated from like compounds, by learned potentials and a fit to DFT's volumes"}, "values": {"curie_temperature_K": null}, "ground_state": {"method": "r²SCAN+rVV10", "program": "dft", "energy_above_hull_meV_per_atom": 45, "magnetic_order": "ferromagnetic", "kind_of_order_is_decided_in_this_method": false}, "notes_on_the_results": {"notes": ["The fit is too poor for any of the figures below to be given as a value. Such a misfit comes from couplings of more than two spins, from orbitals that are filled differently in different orders, or from longer couplings than could be fitted.", "They are fitted to E = −Σ J e·e over pairs of unit vectors, so a positive J favours parallel spins. There is 1 coupling, out to 9.1 Å, which takes in those of longer bonds. The fit misses the energies by 0.01 meV per spin, where those energies span 0.11 meV per spin. The spins are Gd 7.0 μB, by the orders' net moments.", "The chief couplings in meV, each with the first atom's number of such neighbours: Gd–Gd −0.01 (12 at 9.11 Å).", "All of one atom's couplings add up to: Gd −0.16 meV.", "Cooled in UppASD, the model ends in a spiral or canted state, 0.10 meV per spin below this order. In that state the Gd–Gd pairs at 9.11 Å that are parallel in this order have a mean cosine of −0.33.", "In a classical Monte Carlo (UppASD) the cooled state orders at 0.06 K, against 0.20 K in mean field. That state isn't the collinear order that was calculated. In one direction its order has next to no stiffness, since its layers or chains are hardly coupled or since couplings cancel, and a lone layer or chain of such spins never quite orders. So the Monte Carlo's figure is only an estimate: the temperature at which the order spreads across the finite sample that was simulated, or across one of its layers. Whether and where the real crystal orders would depend on its anisotropy and on quantum fluctuations, which are left out. The Curie–Weiss temperature is −0.60 K for these classical spins.", "The remaining notes are on the crystal's structure and ground state.", "The magnetic order is undecided, since the lowest states are too close to rank with confidence. The spins lie 9.1 Å or more apart and hardly couple, so they would be paramagnetic at all but the lowest temperatures."]}, "run_times": {"this_property": ["r²SCAN+rVV10 single point, 2 runs (20 atoms, 8 k-points, spin-polarised): 8.8 to 8.9 min each on 4 vCPUs (Intel Xeon).", "r²SCAN+rVV10 single point, 6 runs (spin-polarised): from 51 s (20 atoms, 16 k-points) to 6.0 min (40 atoms, 6 k-points) on 16 vCPUs, summing to 20 min.", "UppASD, classical Heisenberg Monte Carlo temperature scan with the model's ground state (1 spin and 6 couplings per cell, supercells of some thousands of spins): 29 s on 16 vCPUs (AMD EPYC).", "Together these used 6.6 vCPU-hours."]}}